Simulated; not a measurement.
{"material": "R3m InSe(0001) on Fm-3m MgO(100)", "family": "junctions of semiconductors and insulators", "design": {"substrate": "MgO", "film": "InSe R3m", "fit": 1}, "method": "One abrupt interface between two stoichiometric slabs in vacuum, at 0 K, with the film strained to the substrate. Indices are on the axes of each space group's standard setting. Each crystal was relaxed beforehand in r²SCAN+rVV10 in VASP. The learned potential PET-MAD ranked its faces and endings, and with D3 chose the arrangement, and but for magnetic metals and some other magnets set the film's thinning and inner displacements and each slab's far face, which DFT holds as they are. r²SCAN+rVV10 in our DFT code (PAW, 480 eV, dipole correction) relaxed up to 6 Å on each side of the interface, and the same atoms of each slab alone, for up to three pairs of endings. The values are those of the pair with the highest work of separation less the cost of its two cuts, which is the potential's less what the bare slabs gain in DFT. Band edges are those of the unstrained bulk crystals in HSE06, plus any spin–orbit shift from r²SCAN in VASP, lined up by the atoms' potentials in each slab's middle, and followed to the interface along any field there.", "check_against_measurements": {"summary": "The valence offsets were compared with published measurements on 103 pairs, whatever face was measured, and the conduction offsets on 40, many of them derived from measured gaps. They were 0.91 and 0.93 eV off (root mean square). Half of the valence offsets were within 0.38 eV, but 19 missed by over 1 eV, and the worst by 3.9 eV. Sorted afterwards, those with a face that is said to be made neutral by a partly filled plane, or with a warning of a field, did no better than predicting no change, and those with a gap of over 6 eV were about 1.2 eV off. The work and the dipole are unchecked. About a fifth of the library was added after this comparison: most of its magnets, ordered alloys and semimetals, every crystal of over 24 atoms, and those with Pr, Nd or a noble gas.", "properties": {"valence offset": {"bar": "missed, with a mean error in a change of 0.92 eV, against a bar of 0.35 and 1.76 for predicting no change", "least_change_taken_as_resolved": "0.95 eV"}, "conduction offset": {"bar": "missed, with a mean error in a change of 0.70 eV, against a bar of 0.35 and 1.42 for predicting no change", "least_change_taken_as_resolved": "0.95 eV"}}}, "known_limit": "Our DFT code often warns that a k-mesh, which is shifted off Γ, lacks the crystal's symmetry. For 107 bulk crystals with that warning, the HSE06 gaps were within 0.1 eV of VASP's. Its effect on the slabs is untested.", "warnings": ["Nothing tests how far the two crystals would react in time, or whether this interface could be grown. Other faces, endings or oxygen contents can give very different values."], "substrate": {"formula": "MgO", "space_group": "Fm-3m", "lattice_lengths_A": [4.185, 4.185, 4.185], "face": "(100)", "cells_in_the_ending": 1, "outer_planes_before_relaxing": "MgO, MgO at 2.1 Å", "on_the_relaxed_bare_face": "each element's outermost atom lies at a depth of 0.0 Å for O and 0.0 Å for Mg", "hse06_gap_eV": 6.69, "r2scan_rvv10_gap_without_spin_orbit_coupling_eV": 5.78, "spin_orbit_coupling_included": false, "bare_ionisation_energy_eV": 6.3, "bare_electron_affinity_eV": -0.39}, "film": {"formula": "InSe", "space_group": "R3m", "lattice_lengths_A": [4.022, 4.022, 25.297], "face": "(0001)", "cells_in_the_ending": 1, "outer_planes_before_relaxing": "Se, In at 1.3 Å", "on_the_relaxed_bare_face": "each element's outermost atom lies at a depth of 0.0 Å for Se and 1.2 Å for In", "note": "The lattice lengths are the unstrained crystal's, and the bare levels the strained film's.", "hse06_gap_eV": 1.12, "r2scan_rvv10_gap_without_spin_orbit_coupling_eV": 0.8, "spin_orbit_coupling_included": true, "bare_ionisation_energy_eV": 5.71, "bare_electron_affinity_eV": 4.58}, "fit": "3 cells of InSe(0001) on 5 of MgO(100), with [1-210] along [001], in 43.8 Å² and 126 atoms; the film is strained by +4.0% and +0.1% in the plane and −1.3% along its normal", "values": {"valence_offset_eV": 0.88, "conduction_offset_eV": -4.69, "work_of_separation_J_per_m2": 0.29, "shortest_distance_across_A": 3.21, "interface_dipole_eV": 0.29, "alignment": "straddling (type I), with the lower conduction edge in InSe and the higher valence edge in InSe"}, "standard_errors": {}, "definitions": {"valence_offset_eV": "The film's valence edge less the substrate's.", "conduction_offset_eV": "The film's conduction edge less the substrate's.", "work_of_separation_J_per_m2": "The energy to part the interface into two relaxed slabs, with the film still strained.", "shortest_distance_across_A": "The shortest distance between an atom of the substrate and one of the film.", "interface_dipole_eV": "How far joining raises the film's levels against the substrate's, from where a common vacuum level puts them."}, "search": ["the learned potential PET-MAD, with D3's dispersion, relaxed 32 placings, and has a work of separation of 0.53 J/m² for this one", "MgO ends, before relaxing and in one cell of its face, in MgO, MgO at 2.1 Å", "InSe ends, before relaxing and in one cell of its face, in Se, In at 1.3 Å"], "other_endings": [], "bonding": "shortest distance across 3.21 Å (Se–O, the film's atom first); contacts within 1.17 times their covalent radii and 0.7 Å of both atoms' shortest: none", "structure": {"cell_A": [[2.959, 2.959, 0.0], [-8.877, 5.918, 0.0], [0.0, 0.0, 56.0]], "symbols": "Mg O Mg O Mg O Mg O Mg O Mg O Mg O Mg O Mg O Mg O Mg O Mg O Mg O Mg O Mg O Mg O Mg O Mg O Mg O Mg O Mg O Mg O Mg O Mg O Mg O Mg O Mg O Mg O Mg O Mg O Mg O Mg O Mg O Mg O Mg O Mg O Mg O Mg O Mg O Mg O Mg O Mg O Mg O Mg O Mg O Se In In Se Se In In Se Se In In Se Se In In Se Se In In Se Se In In Se Se In In Se Se In In Se Se In In Se", "substrate_atoms": 90, "positions_from_the_learned_potential_A": [[-5.92, 5.92, 7.13], [-4.44, 7.4, 7.11], [-4.44, 7.4, 9.22], [-5.92, 5.92, 9.23], [-5.92, 5.92, 11.31], [-4.44, 7.4, 11.33], [-4.44, 7.4, 13.41], [-8.88, 5.92, 13.41], [-5.92, 5.92, 15.5], [-4.44, 7.4, 15.5], [-4.44, 7.4, 17.59], [-2.96, 5.92, 17.59], [-5.91, 5.92, 19.71], [-4.43, 7.4, 19.67], [-4.43, 7.39, 21.82], [-5.91, 5.92, 21.78], [-5.92, 5.93, 23.96], [-4.44, 7.41, 23.9], [-2.96, 2.96, 7.13], [-1.48, 4.44, 7.11], [-1.48, 4.44, 9.22], [-2.96, 2.96, 9.23], [-2.96, 2.96, 11.31], [-1.48, 4.44, 11.33], [-1.48, 4.44, 13.41], [-2.96, 5.92, 13.41], [-2.96, 2.96, 15.5], [-1.48, 4.44, 15.5], [-1.48, 4.44, 17.59], [-0.0, 2.96, 17.59], [-2.96, 2.96, 19.7], [-1.48, 4.44, 19.67], [-1.48, 4.44, 21.79], [-2.96, 2.96, 21.75], [-2.94, 2.95, 23.87], [-1.46, 4.42, 23.86], [-2.96, 5.92, 7.13], [-4.44, 4.44, 7.11], [-4.44, 4.44, 9.22], [-2.96, 5.92, 9.23], [-2.96, 5.92, 11.31], [-4.44, 4.44, 11.33], [-4.44, 4.44, 13.41], [-5.92, 5.92, 13.41], [-2.96, 5.92, 15.5], [-4.44, 4.44, 15.5], [-4.44, 4.44, 17.59], [-2.96, 2.96, 17.59], [-2.96, 5.92, 19.71], [-4.44, 4.44, 19.67], [-4.44, 4.44, 21.82], [-2.96, 5.92, 21.78], [-2.94, 5.91, 23.96], [-4.43, 4.43, 23.9], [2.96, 2.96, 7.13], [1.48, 1.48, 7.11], [1.48, 1.48, 9.22], [2.96, 2.96, 9.23], [2.96, 2.96, 11.31], [1.48, 1.48, 11.33], [1.48, 1.48, 13.41], [0.0, 2.96, 13.41], [0.0, 0.0, 15.5], [1.48, 1.48, 15.5], [1.48, 1.48, 17.59], [-5.92, 5.92, 17.59], [-5.91, 8.87, 19.7], [-7.39, 7.39, 19.67], [-7.39, 7.39, 21.79], [-8.87, 5.91, 21.75], [-0.01, 0.01, 23.86], [1.47, 1.5, 23.86], [-0.0, 2.96, 7.13], [-1.48, 1.48, 7.11], [-1.48, 1.48, 9.22], [-0.0, 2.96, 9.23], [-0.0, 2.96, 11.31], [-1.48, 1.48, 11.33], [-1.48, 1.48, 13.41], [-2.96, 2.96, 13.41], [0.0, 2.96, 15.5], [-1.48, 1.48, 15.5], [-1.48, 1.48, 17.59], [2.96, 2.96, 17.59], [0.0, 2.96, 19.69], [-1.48, 1.48, 19.66], [-1.48, 1.48, 21.77], [0.0, 2.96, 21.74], [0.0, 2.96, 23.85], [-1.48, 1.48, 23.81], [-0.78, 3.83, 48.89], [-3.06, 3.15, 47.66], [-3.06, 3.15, 44.87], [-4.73, 4.82, 43.65], [-3.08, 3.17, 40.56], [-2.4, 5.45, 39.34], [-2.41, 5.45, 36.55], [-3.09, 3.17, 35.32], [-2.42, 5.47, 32.24], [-4.7, 4.78, 31.04], [-0.76, 3.81, 28.24], [-2.44, 5.48, 26.98], [-8.67, 5.81, 48.89], [0.88, 2.17, 47.66], [0.88, 2.17, 44.87], [-0.78, 3.83, 43.65], [0.87, 2.18, 40.56], [-1.41, 1.5, 39.34], [-1.42, 1.51, 36.55], [0.86, 2.19, 35.32], [-1.43, 1.52, 32.24], [-0.76, 3.81, 31.04], [-5.67, 8.71, 28.23], [-1.43, 1.51, 27.0], [-4.73, 4.82, 48.89], [-4.05, 7.1, 47.66], [-4.05, 7.1, 44.87], [-8.67, 5.8, 43.65], [-4.07, 7.11, 40.56], [-6.35, 6.43, 39.34], [-6.35, 6.44, 36.55], [-4.07, 7.12, 35.32], [-6.37, 6.45, 32.24], [-8.64, 5.77, 31.04], [-4.7, 4.78, 28.24], [-6.35, 6.43, 26.96]], "relaxed_positions_A": [[-5.92, 5.92, 7.13], [-4.44, 7.4, 7.11], [-4.44, 7.4, 9.22], [-5.92, 5.92, 9.23], [-5.92, 5.92, 11.31], [-4.44, 7.4, 11.33], [-4.44, 7.4, 13.41], [-8.88, 5.92, 13.41], [-5.92, 5.92, 15.5], [-4.44, 7.4, 15.5], [-4.44, 7.4, 17.59], [-2.96, 5.92, 17.59], [-5.92, 5.92, 19.7], [-4.44, 7.4, 19.7], [-4.44, 7.39, 21.81], [-5.92, 5.92, 21.81], [-5.92, 5.92, 23.91], [-4.44, 7.4, 23.94], [-2.96, 2.96, 7.13], [-1.48, 4.44, 7.11], [-1.48, 4.44, 9.22], [-2.96, 2.96, 9.23], [-2.96, 2.96, 11.31], [-1.48, 4.44, 11.33], [-1.48, 4.44, 13.41], [-2.96, 5.92, 13.41], [-2.96, 2.96, 15.5], [-1.48, 4.44, 15.5], [-1.48, 4.44, 17.59], [0.0, 2.96, 17.59], [-2.96, 2.96, 19.69], [-1.48, 4.44, 19.7], [-1.48, 4.44, 21.79], [-2.96, 2.96, 21.79], [-2.95, 2.95, 23.87], [-1.47, 4.43, 23.92], [-2.96, 5.92, 7.13], [-4.44, 4.44, 7.11], [-4.44, 4.44, 9.22], [-2.96, 5.92, 9.23], [-2.96, 5.92, 11.31], [-4.44, 4.44, 11.33], [-4.44, 4.44, 13.41], [-5.92, 5.92, 13.41], [-2.96, 5.92, 15.5], [-4.44, 4.44, 15.5], [-4.44, 4.44, 17.59], [-2.96, 2.96, 17.59], [-2.96, 5.92, 19.7], [-4.44, 4.44, 19.7], [-4.44, 4.44, 21.81], [-2.96, 5.92, 21.81], [-2.95, 5.92, 23.91], [-4.43, 4.44, 23.94], [2.96, 2.96, 7.13], [1.48, 1.48, 7.11], [1.48, 1.48, 9.22], [2.96, 2.96, 9.23], [2.96, 2.96, 11.31], [1.48, 1.48, 11.33], [1.48, 1.48, 13.41], [0.0, 2.96, 13.41], [0.0, 0.0, 15.5], [1.48, 1.48, 15.5], [1.48, 1.48, 17.59], [-5.92, 5.92, 17.59], [-5.92, 8.87, 19.69], [-7.4, 7.4, 19.7], [-7.4, 7.4, 21.79], [-8.87, 5.91, 21.79], [-0.0, 0.0, 23.86], [1.47, 1.49, 23.92], [-0.0, 2.96, 7.13], [-1.48, 1.48, 7.11], [-1.48, 1.48, 9.22], [-0.0, 2.96, 9.23], [-0.0, 2.96, 11.31], [-1.48, 1.48, 11.33], [-1.48, 1.48, 13.41], [-2.96, 2.96, 13.41], [0.0, 2.96, 15.5], [-1.48, 1.48, 15.5], [-1.48, 1.48, 17.59], [2.96, 2.96, 17.59], [-0.0, 2.96, 19.69], [-1.48, 1.48, 19.69], [-1.48, 1.48, 21.78], [-0.0, 2.96, 21.78], [0.0, 2.96, 23.85], [-1.48, 1.48, 23.88], [-0.78, 3.83, 48.95], [-3.06, 3.15, 47.72], [-3.06, 3.15, 44.93], [-4.73, 4.81, 43.7], [-3.08, 3.16, 40.62], [-2.4, 5.44, 39.4], [-2.41, 5.45, 36.6], [-3.09, 3.17, 35.38], [-2.42, 5.46, 32.3], [-4.7, 4.78, 31.08], [-0.76, 3.8, 28.3], [-2.43, 5.47, 27.08], [-8.67, 5.8, 48.95], [0.88, 2.16, 47.72], [0.88, 2.16, 44.93], [-0.78, 3.83, 43.7], [0.87, 2.18, 40.62], [-1.41, 1.5, 39.4], [-1.42, 1.5, 36.6], [0.86, 2.18, 35.38], [-1.44, 1.52, 32.3], [-0.76, 3.8, 31.09], [-5.68, 8.72, 28.29], [-1.43, 1.52, 27.09], [-4.73, 4.82, 48.95], [-4.05, 7.1, 47.72], [-4.05, 7.09, 44.93], [-8.68, 5.8, 43.7], [-4.07, 7.11, 40.62], [-6.35, 6.43, 39.4], [-6.35, 6.44, 36.6], [-4.07, 7.12, 35.38], [-6.37, 6.45, 32.3], [-8.64, 5.77, 31.08], [-4.71, 4.79, 28.29], [-6.36, 6.44, 27.06]], "largest_force_eV_per_A": 0.072}, "run_times": ["structure search with the learned potential PET-MAD and D3 (126 atoms): 196 s on 16 vCPUs (Intel Xeon).", "r²SCAN+rVV10 potentials and edges of a bulk crystal in our DFT code, 2 runs (2 to 4 atoms): 6 to 8 s each on 16 vCPUs (Intel Xeon).", "HSE06 band edges of a bulk crystal in our DFT code, 2 runs (2 to 4 atoms): 4 to 13 s each on 16 vCPUs (AMD EPYC).", "r²SCAN+rVV10 relaxation of a slab in our DFT code, 3 runs (36 to 126 atoms): 44 to 452 s each on 16 vCPUs (AMD EPYC, Intel Xeon).", "r²SCAN+rVV10 single point of a slab in our DFT code, 3 runs (36 to 126 atoms): 22 to 198 s each on 16 vCPUs (AMD EPYC, Intel Xeon)."]}